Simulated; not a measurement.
{"formula": "Eu3B2S6", "space_group": "C2/c", "property": "magnetic ground state among collinear orders", "method": {"name": "r²SCAN", "program": "dft", "known_error": "On compounds whose moments are Eu's in our tests, it told rightly whether a magnet has a net moment or is an antiferromagnet in 40 of 65, gave a net moment to 25 of the 51 antiferromagnets, and gave moments to all 6 that have no magnetic order. Its competing phases and elements may have used any of our builds. Put on one zero, their energies agreed within 0.13 meV per atom in nine of ten, but about one magnetic run in fifty ended in another state."}, "notes": ["The moments are spins alone, and a site's is that within a sphere whose radius is about 0.4 of its atom's shortest bond.", "A label such as Eu1 counts that element's sites, in the structure's order.", "r²SCAN can make the volume of a compound of divalent Eu 5% too small.", "r²SCAN puts europium's filled 4f states too high, so the real gap may be much wider than r²SCAN's."], "caution": "Some of these results are doubtful; see the notes after them.", "structure": {"cell": {"a": 10.01, "b": 6.553, "c": 15.227, "beta": 102.5}, "sites": [["Eu", "4e", 0, 0.018, 0.25], ["Eu", "8f", 0.1628, 0.488, 0.5868], ["B", "8f", 0.138, 0.3947, 0.8653], ["S", "8f", 0.0724, 0.1975, 0.9309], ["S", "8f", 0.11, 0.34, 0.3932], ["S", "8f", 0.2227, 0.3037, 0.7787]], "relaxed_in": "r²SCAN", "starting_structure": "a guess, made by putting other elements into another crystal's structure, and relaxing or resizing it with learned potentials"}, "values": {"magnetic_order": "ferromagnetic", "kind_of_order_is_decided_in_this_method": true, "net_moment_μB_per_formula_unit": 21.0, "magnetisation_T": 1.0, "site_moments_μB": {"Eu1": 6.85, "Eu2": 6.83}, "list_of_orders": [{"order": "parallel spins", "energy_meV_per_magnetic_atom": 0}, {"order": "spins opposed in none of the Eu2–Eu2 pairs at 3.73 Å, none of the Eu1–Eu2 pairs at 3.73 Å, half at 4.59 Å, half of the Eu2–Eu2 pairs at 5.89 Å, half of the Eu1–Eu2 pairs at 5.90 Å and half of the Eu1–Eu1 pairs at 5.98 Å", "energy_meV_per_magnetic_atom": 2.8}, {"order": "spins opposed in none of the Eu2–Eu2 pairs at 3.73 Å, none of the Eu1–Eu2 pairs at 3.73 Å, all at 4.59 Å, all of the Eu2–Eu2 pairs at 5.89 Å, all of the Eu1–Eu2 pairs at 5.90 Å and all of the Eu1–Eu1 pairs at 5.98 Å", "energy_meV_per_magnetic_atom": 3.3}]}, "ground_state": {"method": "r²SCAN", "program": "dft", "energy_above_hull_meV_per_atom": 0}, "notes_on_the_results": {"notes": ["By their coarse meshes of k-points, the list's energies can be several meV off.", "The pairs that S bridges at over 140° are Eu–S–Eu at 5.89 to 6.12 Å (151 to 165°).", "This is the lowest state found from 19 collinear starts. The list's distances and energies, per Eu, are from rougher runs with fewer k-points, on the structure relaxed from parallel spins. With the full k-points, and relaxed only where that promised a gain, the best other state lies 2.8 meV per Eu higher. The list leaves out further states, from +4.2 up."]}}